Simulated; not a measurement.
{"formula": "SbP3O9", "space_group": "C222_1", "property": "elastic stiffness", "method": {"name": "r²SCAN, from the stresses under strains of about 1% with the atoms relaxed, at 0 K", "program": "dft", "known_error": "In our tests of r²SCAN on semiconductors and insulators without moments, the bulk modulus was typically 6% from the measured one (167 crystals), and the shear modulus 4%, mostly too high (57)."}, "notes": ["The constants are the independent ones, in Voigt's notation, with x along a and y in the plane of a and b.", "The values leave out spin–orbit coupling.", "The remaining notes are on the crystal's structure and ground state.", "The gap in r²SCAN is typically 20 to 30% too narrow, by our tests.", "With spin–orbit coupling a gap in r²SCAN is usually too narrow, so it needn't be nearer the real one than the gap without."], "structure": {"cell": {"a": 8.684, "b": 11.261, "c": 7.062}, "sites": [["Sb", "4a", 0.1589, 0, 0], ["P", "4a", 0.7316, 0, 0], ["P", "8c", 0.0174, 0.325, 0.4577], ["O", "4b", 0, 0.3778, 0.25], ["O", "8c", 0.0056, 0.1964, 0.0303], ["O", "8c", 0.119, 0.3942, 0.94], ["O", "8c", 0.1674, 0.3747, 0.5334], ["O", "8c", 0.1819, 0.0279, 0.6777]], "relaxed_in": "r²SCAN", "starting_structure": "a guess, made by putting other elements into another crystal's structure, and relaxing or resizing it with learned potentials"}, "values": {"bulk_modulus_GPa": null, "shear_modulus_GPa": null, "young_modulus_GPa": null, "poisson_ratio": null, "elastically_stable": false, "elastic_constants_GPa": {"C11": 68.1, "C12": 26.6, "C13": 29.2, "C22": 73.2, "C23": 24.2, "C33": 99.8, "C44": 8.1, "C55": -3.4, "C66": -4.9}, "density_g_per_cm3": 3.45}, "ground_state": {"method": "r²SCAN", "program": "dft", "energy_above_hull_meV_per_atom": 9, "magnetic_order": "none"}, "notes_on_the_results": {"notes": ["The crystal is mechanically unstable, and has no moduli: the strain ε₆ lowers its energy.", "The remaining notes are on the crystal's structure and ground state.", "An estimate puts this formula's other structure higher. It rests on a stored DFT result in the DFT code's r²SCAN+rVV10, shifted by a fit to the scale of the DFT code's r²SCAN. Only the shift depends on a structure that a learned potential relaxed."]}, "run_times": {"this_property": ["r²SCAN relaxation in a fixed cell for the elastic constants, 7 runs (26 atoms, 60 k-points): from 15 s (1 step) to 51 s (10 steps) on 16 vCPUs (AMD EPYC), summing to 4.4 min."]}}